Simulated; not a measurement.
{"material": "amorphous Si₇₂Sc₁₅Ti₇Ta₆ oxynitride with 37% N", "family": "silicate, aluminate and oxynitride glasses", "design": {"Al": 0, "Mg": 0, "Sr": 0, "La": 0, "Y": 0, "Sc": 15, "Ta": 6, "Ti": 7, "nitrogen": 37}, "nominal_atomic_percent": {"Si": 27.17, "Sc": 5.66, "Ti": 2.64, "Ta": 2.26, "O": 39.23, "N": 23.04}, "method": "One small cell of this glass, which a learned potential quenched from the melt. r²SCAN in the DFT code relaxed the atoms without spin, in a cell whose volume the potential had set, and HSE06 was run on the result. A gap lies between a cell's highest filled and lowest empty levels at Γ, so tail and defect states count. The formation energy is from the elements' crystals and O₂ and N₂ molecules, with no correction. The quench is many orders of magnitude faster than any real melt's, and the glass has no hydrogen or pores, so a deposited film may be denser or lighter. This composition may crystallise, unmix or lose nitrogen when it is really melted.", "check_against_measurements": "None of these values has been checked against measurements.", "atoms_in_the_cell": {"N": 18, "O": 30, "Sc": 4, "Si": 21, "Ta": 2, "Ti": 2}, "shows_crystalline_order": false, "formation_energy_ev_per_atom": -2.228, "r2scan_gap_ev": 1.783, "hse06_gap_ev": 2.813, "relaxation": {"converged": true, "steps": 8, "energy_change_ev": -0.325, "largest_force_left_ev_per_angstrom": 0.051}, "structure_from_the_learned_potential": {"cubic_cell_side_angstrom": 9.984, "positions_angstrom": {"N": [[4.887, 6.063, 3.486], [9.382, 7.73, 0.664], [7.77, 2.753, 5.828], [1.936, 8.647, 0.382], [8.099, 8.269, 6.872], [8.524, 2.87, 1.377], [3.842, 3.826, 9.064], [0.955, 3.047, 1.725], [2.835, 6.569, 4.879], [5.581, 7.534, 5.851], [2.495, 3.94, 4.014], [9.219, 4.696, 6.895], [0.831, 6.985, 6.763], [2.072, 4.421, 6.943], [7.193, 5.442, 4.914], [3.122, 9.132, 5.458], [5.244, 9.322, 3.224], [2.675, 5.982, 1.884]], "O": [[7.501, 6.7, 2.541], [5.877, 2.418, 0.57], [0.257, 2.551, 9.06], [7.671, 3.19, 8.336], [7.788, 9.284, 2.066], [8.589, 0.918, 7.469], [6.788, 1.553, 2.95], [0.704, 2.511, 5.866], [3.725, 0.912, 9.803], [9.739, 7.996, 3.41], [3.29, 2.212, 6.049], [0.194, 9.414, 5.773], [2.745, 8.4, 2.908], [5.246, 1.894, 8.058], [3.542, 6.344, 7.915], [7.466, 9.317, 4.58], [9.302, 4.132, 3.906], [2.092, 1.264, 3.431], [4.768, 4.74, 6.363], [6.014, 0.183, 6.481], [3.476, 3.038, 1.668], [6.713, 5.681, 7.544], [9.951, 0.503, 0.779], [9.729, 5.373, 1.646], [0.225, 9.255, 8.468], [0.814, 5.568, 9.142], [6.587, 4.172, 2.512], [4.233, 8.173, 0.591], [8.281, 5.526, 9.464], [3.367, 9.05, 8.042]], "Sc": [[3.993, 0.595, 6.788], [2.471, 4.39, 0.565], [1.493, 9.536, 4.104], [9.316, 7.477, 5.332]], "Si": [[2.866, 7.643, 1.46], [5.967, 5.866, 6.111], [6.763, 8.788, 5.998], [9.586, 6.103, 0.205], [9.886, 2.109, 0.627], [6.777, 9.924, 3.175], [3.2, 5.526, 3.54], [6.869, 2.714, 1.814], [3.666, 4.724, 7.62], [7.893, 4.779, 8.111], [2.171, 3.281, 5.625], [4.606, 2.339, 9.53], [0.774, 5.44, 7.42], [0.336, 9.049, 0.078], [3.386, 9.279, 9.661], [8.346, 4.199, 5.238], [9.545, 3.91, 2.309], [9.291, 9.432, 7.162], [2.35, 2.689, 2.763], [6.499, 5.607, 3.269], [8.597, 7.892, 2.215]], "Ta": [[4.363, 8.037, 4.186], [2.697, 7.488, 6.558]], "Ti": [[9.556, 2.601, 7.288], [6.901, 1.834, 7.113]]}}, "structure_relaxed_by_dft": {"cubic_cell_side_angstrom": 9.984, "positions_angstrom": {"N": [[4.866, 6.098, 3.472], [9.368, 7.727, 0.637], [7.728, 2.751, 5.821], [1.957, 8.651, 0.381], [8.111, 8.274, 6.869], [8.522, 2.854, 1.366], [3.857, 3.818, 9.05], [0.958, 3.052, 1.715], [2.832, 6.513, 4.938], [5.614, 7.544, 5.814], [2.472, 3.925, 4.03], [9.184, 4.641, 6.894], [0.751, 6.945, 6.718], [2.04, 4.385, 6.957], [7.151, 5.426, 4.897], [3.103, 9.115, 5.455], [5.354, 9.324, 3.401], [2.677, 6.006, 1.894]], "O": [[7.498, 6.736, 2.565], [5.87, 2.42, 0.568], [0.259, 2.511, 9.046], [7.663, 3.155, 8.379], [7.786, 9.312, 2.046], [8.615, 0.904, 7.447], [6.806, 1.587, 2.964], [0.678, 2.476, 5.866], [3.721, 0.952, 9.858], [9.752, 8.022, 3.36], [3.259, 2.171, 6.044], [0.228, 9.4, 5.777], [2.762, 8.413, 2.92], [5.264, 1.859, 8.048], [3.44, 6.349, 7.943], [7.596, 9.336, 4.593], [9.266, 4.12, 3.897], [2.082, 1.269, 3.392], [4.729, 4.781, 6.363], [6.049, 0.189, 6.443], [3.493, 3.115, 1.71], [6.702, 5.655, 7.537], [9.963, 0.491, 0.759], [9.712, 5.373, 1.639], [0.267, 9.239, 8.452], [0.777, 5.565, 9.129], [6.595, 4.198, 2.479], [4.26, 8.241, 0.655], [8.246, 5.483, 9.482], [3.428, 9.082, 8.072]], "Sc": [[4.019, 0.533, 6.735], [2.513, 4.414, 0.573], [1.543, 9.554, 4.104], [9.294, 7.549, 5.286]], "Si": [[2.892, 7.663, 1.469], [5.945, 5.88, 6.113], [6.784, 8.79, 5.966], [9.555, 6.091, 0.197], [9.895, 2.099, 0.628], [6.859, 9.96, 3.215], [3.186, 5.517, 3.552], [6.862, 2.732, 1.802], [3.641, 4.741, 7.632], [7.858, 4.745, 8.122], [2.158, 3.257, 5.64], [4.616, 2.337, 9.498], [0.743, 5.418, 7.403], [0.363, 9.033, 0.069], [3.419, 9.313, 9.683], [8.312, 4.204, 5.236], [9.535, 3.903, 2.293], [9.315, 9.402, 7.16], [2.343, 2.713, 2.768], [6.477, 5.63, 3.245], [8.594, 7.913, 2.196]], "Ta": [[4.358, 8.046, 4.192], [2.629, 7.467, 6.534]], "Ti": [[9.567, 2.58, 7.295], [6.92, 1.82, 7.128]]}}, "run_times": ["a learned potential's quench at 7 K/ps in LAMMPS, 4 melts to a run, 4 runs (400 to 403 atoms): 4,776 to 5,727 s each on 4 vCPUs (AMD EPYC).", "a learned potential's quench of 6 small cells in LAMMPS (82 atoms): 373 s on 4 vCPUs (AMD EPYC).", "r²SCAN relaxation, 6 runs (77 to 82 atoms): 51 to 88 s each on 16 vCPUs (AMD EPYC, Intel Xeon).", "r²SCAN single point, 6 runs (77 to 82 atoms): 9 to 15 s each on 16 vCPUs (Intel Xeon).", "HSE06 single point, 6 runs (77 to 82 atoms): 15 to 36 s each on 16 vCPUs (Intel Xeon)."]}